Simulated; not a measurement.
{"material": "P-6m2 InSe(0001) on P-31m InSiTe₃(0001)", "family": "junctions of semiconductors and insulators", "design": {"substrate": "InSiTe3", "film": "InSe P-6m2", "fit": 1}, "method": "One abrupt interface between two stoichiometric slabs in vacuum, at 0 K, with the film strained to the substrate. Indices are on the axes of each space group's standard setting. Each crystal was relaxed beforehand in r²SCAN+rVV10 in VASP. The learned potential PET-MAD ranked its faces and endings, and with D3 chose the arrangement, and but for magnetic metals and some other magnets set the film's thinning and inner displacements and each slab's far face, which DFT holds as they are. r²SCAN+rVV10 in our DFT code (PAW, 480 eV, dipole correction) relaxed up to 6 Å on each side of the interface, and the same atoms of each slab alone, for up to three pairs of endings. The values are those of the pair with the highest work of separation less the cost of its two cuts, which is the potential's less what the bare slabs gain in DFT. Band edges are those of the unstrained bulk crystals in HSE06, plus any spin–orbit shift from r²SCAN in VASP, lined up by the atoms' potentials in each slab's middle, and followed to the interface along any field there.", "check_against_measurements": {"summary": "The valence offsets were compared with published measurements on 103 pairs, whatever face was measured, and the conduction offsets on 40, many of them derived from measured gaps. They were 0.91 and 0.93 eV off (root mean square). Half of the valence offsets were within 0.38 eV, but 19 missed by over 1 eV, and the worst by 3.9 eV. Sorted afterwards, those with a face that is said to be made neutral by a partly filled plane, or with a warning of a field, did no better than predicting no change, and those with a gap of over 6 eV were about 1.2 eV off. The work and the dipole are unchecked. About a fifth of the library was added after this comparison: most of its magnets, ordered alloys and semimetals, every crystal of over 24 atoms, and those with Pr, Nd or a noble gas.", "properties": {"valence offset": {"bar": "missed, with a mean error in a change of 0.92 eV, against a bar of 0.35 and 1.76 for predicting no change", "least_change_taken_as_resolved": "0.95 eV"}, "conduction offset": {"bar": "missed, with a mean error in a change of 0.70 eV, against a bar of 0.35 and 1.42 for predicting no change", "least_change_taken_as_resolved": "0.95 eV"}}}, "warnings": ["Nothing tests how far the two crystals would react in time, or whether this interface could be grown. Other faces, endings or oxygen contents can give very different values."], "substrate": {"formula": "InSiTe3", "space_group": "P-31m", "lattice_lengths_A": [7.08, 7.08, 7.206], "face": "(0001)", "cells_in_the_ending": 1, "outer_planes_before_relaxing": "Te₃, Si at 0.7 Å, In₂ at 1.9 Å", "on_the_relaxed_bare_face": "each element's outermost atom lies at a depth of 0.0 Å for Te, 0.7 Å for Si and 1.9 Å for In", "hse06_gap_eV": 0.87, "r2scan_rvv10_gap_without_spin_orbit_coupling_eV": 0.67, "spin_orbit_coupling_included": true, "bare_ionisation_energy_eV": 5.44, "bare_electron_affinity_eV": 4.57}, "film": {"formula": "InSe", "space_group": "P-6m2", "lattice_lengths_A": [4.026, 4.026, 16.891], "face": "(0001)", "cells_in_the_ending": 1, "outer_planes_before_relaxing": "Se, In at 1.3 Å", "on_the_relaxed_bare_face": "each element's outermost atom lies at a depth of 0.0 Å for Se and 1.2 Å for In", "note": "The lattice lengths are the unstrained crystal's, and the bare levels the strained film's.", "hse06_gap_eV": 1.1, "r2scan_rvv10_gap_without_spin_orbit_coupling_eV": 0.79, "spin_orbit_coupling_included": true, "bare_ionisation_energy_eV": 5.69, "bare_electron_affinity_eV": 4.59}, "fit": "3 cells of InSe(0001) on 1 of InSiTe₃(0001), with [1-100] along [11-20], in 43.4 Å² and 88 atoms; the film is strained by +1.5% and +1.5% in the plane and −0.9% along its normal", "values": {"valence_offset_eV": -0.15, "conduction_offset_eV": 0.08, "work_of_separation_J_per_m2": 0.27, "shortest_distance_across_A": 3.91, "interface_dipole_eV": 0.1, "alignment": "between types I and II, as the two conduction edges are nearly level"}, "standard_errors": {}, "definitions": {"valence_offset_eV": "The film's valence edge less the substrate's.", "conduction_offset_eV": "The film's conduction edge less the substrate's.", "work_of_separation_J_per_m2": "The energy to part the interface into two relaxed slabs, with the film still strained.", "shortest_distance_across_A": "The shortest distance between an atom of the substrate and one of the film.", "interface_dipole_eV": "How far joining raises the film's levels against the substrate's, from where a common vacuum level puts them."}, "search": ["the learned potential PET-MAD, with D3's dispersion, relaxed 32 placings, and has a work of separation of 0.29 J/m² for this one", "InSiTe₃ ends, before relaxing and in one cell of its face, in Te₃, Si at 0.7 Å, In₂ at 1.9 Å", "InSe ends, before relaxing and in one cell of its face, in Se, In at 1.3 Å"], "other_endings": [], "bonding": "shortest distance across 3.91 Å (Se–Te, the film's atom first); contacts within 1.17 times their covalent radii and 0.7 Å of both atoms' shortest: none", "structure": {"cell_A": [[7.08, 0.0, 0.0], [-3.54, 6.131, 0.0], [0.0, 0.0, 72.0]], "symbols": "Te Te Te Si In In Si Te Te Te Te Te Te Si In In Si Te Te Te Te Te Te Si In In Si Te Te Te Te Te Te Si In In Si Te Te Te Se In In Se Se In In Se Se In In Se Se In In Se Se In In Se Se In In Se Se In In Se Se In In Se Se In In Se Se In In Se Se In In Se Se In In Se", "substrate_atoms": 40, "positions_from_the_learned_potential_A": [[4.74, 4.05, 6.61], [1.2, 2.07, 6.61], [1.14, 6.13, 6.61], [3.54, 6.13, 7.35], [0.0, 4.09, 8.5], [3.54, 2.05, 8.5], [0.0, 0.0, 9.65], [-1.2, 2.08, 10.39], [2.34, 4.05, 10.39], [2.4, -0.0, 10.39], [-2.34, 4.05, 13.8], [1.2, 2.08, 13.8], [1.14, 6.13, 13.8], [0.0, 0.0, 14.54], [0.0, 4.09, 15.69], [3.54, 2.04, 15.69], [0.0, 0.0, 16.85], [-1.2, 2.08, 17.59], [2.34, 4.05, 17.59], [2.4, -0.0, 17.59], [-2.34, 4.05, 21.0], [1.2, 2.08, 21.0], [1.14, 6.13, 21.0], [0.0, 0.0, 21.74], [0.0, 4.09, 22.9], [3.54, 2.04, 22.9], [0.0, 0.0, 24.06], [-1.2, 2.08, 24.8], [2.34, 4.05, 24.8], [2.4, -0.0, 24.8], [-2.34, 4.08, 28.12], [1.21, 2.09, 28.11], [4.69, 0.02, 28.12], [0.01, 0.02, 28.86], [0.01, 4.11, 30.0], [3.55, 2.07, 30.0], [0.01, 0.03, 31.16], [-1.19, 2.11, 31.88], [2.35, 4.08, 31.89], [2.41, 0.03, 31.88], [0.04, 4.14, 65.39], [-1.14, 2.1, 64.16], [-1.15, 2.1, 61.37], [0.03, 4.15, 60.13], [-2.34, 4.14, 57.02], [0.02, 4.14, 55.79], [0.02, 4.15, 53.0], [-2.34, 4.15, 51.76], [0.03, 4.14, 48.65], [-1.15, 2.1, 47.42], [-1.15, 2.1, 44.63], [0.03, 4.15, 43.39], [-2.34, 4.14, 40.29], [0.02, 4.14, 39.05], [0.02, 4.13, 36.25], [-2.34, 4.13, 35.02], [0.04, 0.06, 65.39], [2.4, 4.14, 64.16], [2.39, 4.15, 61.37], [0.03, 0.06, 60.13], [4.74, 0.05, 57.02], [0.02, 0.05, 55.79], [0.02, 0.06, 53.0], [4.74, 0.06, 51.76], [0.03, 0.06, 48.65], [2.39, 4.14, 47.42], [2.39, 4.15, 44.63], [0.03, 0.06, 43.39], [4.74, 0.05, 40.29], [0.02, 0.05, 39.06], [0.02, 0.04, 36.26], [4.75, 0.04, 35.02], [3.58, 2.1, 65.39], [2.4, 0.06, 64.16], [2.39, 0.06, 61.37], [3.57, 2.1, 60.13], [1.2, 2.1, 57.02], [3.56, 2.1, 55.79], [3.56, 2.1, 53.0], [1.2, 2.1, 51.76], [3.57, 2.1, 48.65], [2.39, 0.06, 47.42], [2.39, 0.06, 44.63], [3.57, 2.1, 43.39], [1.2, 2.1, 40.29], [3.56, 2.1, 39.05], [3.56, 2.09, 36.25], [1.2, 2.08, 35.02]], "relaxed_positions_A": [[4.74, 4.05, 6.61], [1.2, 2.07, 6.61], [1.14, 6.13, 6.61], [3.54, 6.13, 7.35], [0.0, 4.09, 8.5], [3.54, 2.05, 8.5], [0.0, 0.0, 9.65], [-1.2, 2.08, 10.39], [2.34, 4.05, 10.39], [2.4, 0.0, 10.39], [-2.34, 4.05, 13.8], [1.2, 2.08, 13.8], [1.14, 6.13, 13.8], [0.0, 0.0, 14.54], [0.0, 4.09, 15.69], [3.54, 2.04, 15.69], [0.0, 0.0, 16.85], [-1.2, 2.08, 17.59], [2.34, 4.05, 17.59], [2.4, 0.0, 17.59], [-2.34, 4.05, 21.0], [1.2, 2.08, 21.0], [1.14, 6.13, 21.0], [0.0, 0.0, 21.74], [0.0, 4.09, 22.9], [3.54, 2.04, 22.9], [0.0, 0.0, 24.06], [-1.2, 2.08, 24.8], [2.34, 4.05, 24.8], [2.4, 0.0, 24.8], [-2.33, 4.08, 28.12], [1.21, 2.1, 28.12], [4.69, 0.02, 28.12], [0.01, 0.02, 28.86], [0.01, 4.11, 30.01], [3.55, 2.07, 30.01], [0.01, 0.03, 31.17], [-1.19, 2.11, 31.9], [2.35, 4.08, 31.9], [2.41, 0.03, 31.9], [0.03, 4.14, 65.41], [-1.15, 2.09, 64.18], [-1.15, 2.1, 61.39], [0.03, 4.14, 60.15], [-2.34, 4.14, 57.04], [0.02, 4.14, 55.81], [0.02, 4.14, 53.02], [-2.34, 4.14, 51.78], [0.03, 4.14, 48.67], [-1.15, 2.09, 47.44], [-1.15, 2.1, 44.65], [0.03, 4.14, 43.41], [-2.34, 4.14, 40.31], [0.02, 4.14, 39.08], [0.02, 4.13, 36.29], [-2.34, 4.14, 35.06], [0.03, 0.05, 65.41], [2.39, 4.14, 64.18], [2.39, 4.14, 61.39], [0.03, 0.05, 60.15], [4.74, 0.05, 57.04], [0.02, 0.05, 55.81], [0.02, 0.05, 53.02], [4.74, 0.05, 51.78], [0.03, 0.05, 48.67], [2.39, 4.14, 47.44], [2.39, 4.14, 44.65], [0.03, 0.05, 43.41], [4.74, 0.05, 40.31], [0.02, 0.05, 39.08], [0.02, 0.04, 36.3], [4.74, 0.04, 35.06], [3.57, 2.09, 65.41], [2.39, 0.05, 64.18], [2.39, 0.05, 61.39], [3.57, 2.1, 60.15], [1.2, 2.09, 57.04], [3.56, 2.09, 55.81], [3.56, 2.1, 53.02], [1.2, 2.1, 51.78], [3.57, 2.09, 48.67], [2.39, 0.05, 47.44], [2.39, 0.05, 44.65], [3.57, 2.1, 43.41], [1.2, 2.09, 40.31], [3.56, 2.09, 39.08], [3.56, 2.09, 36.29], [1.2, 2.08, 35.06]], "largest_force_eV_per_A": 0.021}, "run_times": ["structure search with the learned potential PET-MAD and D3 (88 atoms): 95 s on 16 vCPUs (Intel Xeon).", "r²SCAN+rVV10 potentials and edges of a bulk crystal in our DFT code, 2 runs (8 to 10 atoms): 5 to 7 s each on 16 vCPUs (AMD EPYC).", "HSE06 band edges of a bulk crystal in our DFT code, 2 runs (8 to 10 atoms): 10 to 15 s each on 16 vCPUs (AMD EPYC).", "r²SCAN+rVV10 relaxation of a slab in our DFT code, 3 runs (40 to 88 atoms): 52 to 287 s each on 16 vCPUs (AMD EPYC).", "r²SCAN+rVV10 single point of a slab in our DFT code, 3 runs (40 to 88 atoms): 33 to 161 s each on 16 vCPUs (AMD EPYC)."]}